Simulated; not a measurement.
{"material": "R32 Ni₃Se₂(01-12) on P2₁/c SrBiO₃(010)", "family": "metals on semiconductors and insulators", "design": {"substrate": "SrBiO3", "film": "Ni3Se2", "fit": 1}, "method": "One abrupt interface between two stoichiometric slabs in vacuum, at 0 K, with the film strained to the substrate. Indices are on the axes of each space group's standard setting. Each crystal was relaxed beforehand in r²SCAN+rVV10 in VASP. The learned potential PET-MAD ranked its faces and endings, and with D3 chose the arrangement, and but for magnetic metals and some other magnets set the film's thinning and inner displacements and each slab's far face, which DFT holds as they are. r²SCAN+rVV10 in our DFT code (PAW, 480 eV, dipole correction) relaxed up to 6 Å on each side of the interface, and the same atoms of each slab alone, for up to three pairs of endings. The values are those of the pair with the highest work of separation less the cost of its two cuts, which is the potential's less what the bare slabs gain in DFT. Band edges are those of the unstrained bulk crystals in HSE06, plus any spin–orbit shift from r²SCAN in VASP, lined up by the atoms' potentials in each slab's middle, and followed to the interface along any field there.", "check_against_measurements": {"summary": "The barriers were compared with published measurements on 249 pairs, whatever face was measured and with a pair's two barriers related by its measured gap, and were 0.45 eV off for electrons and 0.53 for holes (root mean square), with the largest misses on wide gaps. Their differences between two substrates under one metal beat predicting none, though for electrons only narrowly without the gaps of over 5 eV, but those between two metals on one substrate didn't: they were 0.44 eV off against 0.38, though 70% of those measured at 0.2 eV or more had the right sign. The works were compared with those of 62 pairs, mostly from liquid drops on ceramics or glass and then raised by 28% (the median by which the solid metals' calculated surface energies exceed their liquids' measured surface tensions), and were 0.76 J/m² too high on average, most of all on nitrides, SiC and diamond, and their differences were worse than predicting none (1.04 against 0.54 J/m²). The dipole is unchecked. Where two metals' barriers were calculated to differ by 0.65 eV or more, the measured difference was typically a third of that, so a ranking of metals is the calculation's, and may not hold in real contacts. The 25 electron barriers that were calculated at 0.6 eV or less, with 1.5 eV or more for holes, were 0.5 eV too low on average. About a fifth of the library was added after this comparison: most of its magnets, ordered alloys and semimetals, every crystal of over 24 atoms, and those with Pr, Nd or a noble gas. Eleven electron barriers with those metals, seven of them Cr's, were then 0.77 eV off, or 0.43 without Cr on BN, which was 2.2 eV too low. Three more were stopped unfinished.", "properties": {"electron barrier": {"bar": "missed, with an error in a change of substrate of 0.63 eV, against a bar of 0.40 and 1.31 for predicting no change", "least_change_taken_as_resolved": "0.65 eV"}, "hole barrier": {"bar": "missed, with an error in a change of substrate of 0.80 eV, against a bar of 0.40 and 1.71 for predicting no change", "least_change_taken_as_resolved": "0.8 eV"}}, "failed": {"a barrier's change between two metals on one substrate": "an error of 0.44 eV, against a bar of 0.40 and 0.38 for predicting no change", "work of separation": "an error in a change of 1.04 J/m², against a bar of 0.45 and 0.54 for predicting no change"}}, "known_limit": "Against measurements of liquid metals on crystals with a gap, this method's works of separation did worse than predicting no change. They are those of ideal, clean faces, and can be many times the measured ones, above all on diamond, SiC and nitrides.", "warnings": ["Spin–orbit coupling may close or invert SrBiO₃'s gap, which these edges don't allow for, so they may be out by a few tenths of an eV.", "Nothing tests how far the two crystals would react in time, or whether this interface could be grown. Other faces, endings or oxygen contents can give very different values."], "substrate": {"formula": "SrBiO3", "space_group": "P2_1/c", "lattice_lengths_A": [5.937, 6.121, 10.35], "face": "(010)", "cells_in_the_ending": 1, "outer_planes_before_relaxing": "O₂, SrO at 1.0 Å, Bi₂O at 1.4 Å, Sr at 1.6 Å", "on_the_relaxed_bare_face": "each element's outermost atom lies at a depth of 0.0 Å for O, 0.7 Å for Sr and 0.8 Å for Bi", "hse06_gap_eV": 1.09, "r2scan_rvv10_gap_without_spin_orbit_coupling_eV": 0.68, "spin_orbit_coupling_included": true, "bare_ionisation_energy_eV": 5.26, "bare_electron_affinity_eV": 4.17}, "film": {"formula": "Ni3Se2", "space_group": "R32", "lattice_lengths_A": [5.96, 5.96, 7.173], "face": "(01-12)", "cells_in_the_ending": 1, "outer_planes_before_relaxing": "Se, Ni at 0.8 Å, Ni at 1.5 Å, Ni at 2.3 Å (the cut goes through a plane of Se₂, and leaves it partly filled, with Se)", "on_the_relaxed_bare_face": "each element's outermost atom lies at a depth of 0.0 Å for Se and 0.8 Å for Ni", "note": "The lattice lengths are the unstrained crystal's, and the bare levels the strained film's.", "bare_work_function_eV": 4.9}, "fit": "2 cells of Ni₃Se₂(01-12) on 1 of SrBiO₃(010), with [2-1-10] along [100], in 50.3 Å² and 120 atoms; the film is strained by +1.2% and −0.4% in the plane and −0.3% along its normal", "values": {"electron_barrier_eV": 0.54, "hole_barrier_eV": 0.55, "work_of_separation_J_per_m2": 1.04, "shortest_distance_across_A": 1.82, "interface_dipole_eV": 0.19}, "standard_errors": {}, "definitions": {"electron_barrier_eV": "The substrate's conduction edge less the Fermi level.", "hole_barrier_eV": "The Fermi level less the substrate's valence edge.", "work_of_separation_J_per_m2": "The energy to part the interface into two relaxed slabs, with the film still strained.", "shortest_distance_across_A": "The shortest distance between an atom of the substrate and one of the film.", "interface_dipole_eV": "How far joining raises the film's levels against the substrate's, from where a common vacuum level puts them."}, "search": ["the learned potential PET-MAD, with D3's dispersion, relaxed 64 placings of 2 pairs of endings, and has a work of separation of 1.16 J/m² for this one", "SrBiO₃ ends, before relaxing and in one cell of its face, in O₂, SrO at 1.0 Å, Bi₂O at 1.4 Å, Sr at 1.6 Å", "Ni₃Se₂ ends, before relaxing and in one cell of its face, in Se, Ni at 0.8 Å, Ni at 1.5 Å, Ni at 2.3 Å (the cut goes through a plane of Se₂, and leaves it partly filled, with Se)", "Ni₃Se₂ is chiral, and the search may have laid it in either hand"], "other_endings": ["in the same DFT with SrBiO₃ ending in O, O at 0.6 Å, SrO at 1.6 Å, Bi₂O at 2.0 Å (the cut goes through a plane of O₂, and leaves it partly filled, with O), which ranks 0.37 J/m² behind: electron barrier −0.15 eV, hole barrier 1.24 eV, dipole +0.81 eV and work of separation 0.69 J/m², with a bare ionisation energy of 5.34 eV for SrBiO₃ and Se–O nearest across (its joined cell's furthest atom, of O, moved 1.08 Å; less sure, for charge in r²SCAN's own bands and a negative barrier)"], "bonding": "shortest distance across 1.82 Å (Ni–O, the film's atom first); contacts within 1.17 times their covalent radii and 0.7 Å of both atoms' shortest: Ni–O 4.0 per nm² at 1.82–1.84 Å, Se–Sr 4.0 per nm² at 2.98–3.03 Å", "structure": {"cell_A": [[5.937, 0.0, 0.0], [-0.0, 8.479, 0.0], [0.0, 0.0, 50.4]], "symbols": "O O Sr O Bi Bi O Sr O O O O Sr O Bi Bi O Sr O O O O Sr O Bi Bi O Sr O O O O Sr O Bi Bi O Sr O O O O Sr O Bi Bi O Sr O O O O Sr O Bi Bi O Sr O O O O Sr O Bi Bi O Sr O O O O Sr O Bi Bi O Sr O O Se Ni Ni Ni Se Se Ni Ni Ni Se Se Ni Ni Ni Se Se Ni Ni Ni Se Se Ni Ni Ni Se Se Ni Ni Ni Se Se Ni Ni Ni Se Se Ni Ni Ni Se", "substrate_atoms": 80, "positions_from_the_learned_potential_A": [[2.2, 4.13, 7.08], [2.02, 0.18, 7.16], [3.01, 6.36, 7.75], [5.59, 2.02, 7.74], [0.25, 0.07, 8.14], [0.3, 4.19, 7.83], [0.53, 6.46, 8.2], [3.16, 2.16, 8.13], [4.3, 8.16, 8.98], [4.08, 4.81, 9.37], [0.99, 0.39, 10.02], [1.09, 3.92, 9.85], [5.82, 6.31, 10.7], [3.49, 2.25, 10.72], [2.94, 4.28, 11.0], [2.95, 0.02, 11.04], [2.32, 6.28, 11.3], [0.01, 2.21, 11.34], [4.69, 4.68, 12.19], [4.83, 7.99, 12.32], [1.86, 3.75, 12.77], [1.72, 0.44, 12.9], [3.05, 6.37, 13.77], [5.32, 2.02, 13.82], [0.0, 0.0, 14.08], [5.94, 4.24, 14.08], [0.62, 6.46, 14.33], [2.89, 2.11, 14.39], [4.22, 8.04, 15.25], [4.08, 4.73, 15.38], [1.11, 0.49, 15.83], [1.25, 3.8, 15.97], [5.86, 6.35, 16.83], [3.58, 2.22, 16.88], [2.97, 4.24, 17.14], [2.97, 0.0, 17.14], [2.35, 6.26, 17.39], [0.08, 2.13, 17.45], [4.69, 4.68, 18.31], [4.83, 7.99, 18.44], [1.86, 3.75, 18.89], [1.72, 0.44, 19.03], [3.05, 6.37, 19.89], [5.32, 2.02, 19.94], [0.0, 0.0, 20.2], [5.94, 4.24, 20.2], [0.62, 6.46, 20.45], [2.89, 2.11, 20.51], [4.22, 8.04, 21.37], [4.08, 4.73, 21.5], [1.11, 0.49, 21.95], [1.25, 3.8, 22.09], [5.86, 6.35, 22.95], [3.58, 2.22, 23.0], [2.97, 4.24, 23.26], [2.97, 0.0, 23.26], [2.35, 6.26, 23.51], [0.08, 2.13, 23.57], [4.69, 4.68, 24.43], [4.83, 7.99, 24.56], [1.86, 3.75, 25.01], [1.72, 0.44, 25.15], [3.02, 6.32, 26.25], [5.37, 2.02, 26.16], [0.02, 8.46, 26.29], [0.03, 4.25, 26.26], [0.5, 6.43, 26.45], [2.87, 2.1, 26.62], [4.25, 8.11, 27.58], [4.25, 4.54, 27.68], [1.23, 0.39, 27.97], [1.34, 3.85, 28.0], [5.91, 6.34, 28.95], [3.41, 2.08, 29.0], [3.03, 4.26, 29.43], [3.07, 8.43, 29.46], [2.54, 6.36, 28.89], [5.78, 2.16, 29.04], [5.19, 4.33, 30.44], [5.14, 8.33, 30.4], [3.72, 4.01, 43.32], [3.27, 6.12, 42.51], [5.11, 7.47, 41.65], [2.87, 4.1, 41.1], [0.71, 4.26, 40.4], [3.65, 6.22, 40.27], [5.89, 6.34, 39.6], [2.17, 7.37, 38.88], [5.91, 4.2, 38.15], [3.67, 4.26, 37.45], [0.7, 6.3, 37.36], [2.93, 6.37, 36.67], [5.14, 7.4, 35.92], [2.9, 4.26, 35.25], [0.63, 4.27, 34.45], [3.68, 6.3, 34.43], [5.84, 6.33, 33.67], [2.18, 3.18, 33.23], [0.15, 4.13, 32.01], [1.17, 6.23, 31.74], [3.72, 8.25, 43.32], [3.27, 1.88, 42.51], [5.11, 3.23, 41.65], [2.87, 8.34, 41.1], [0.71, 0.02, 40.4], [3.65, 1.98, 40.27], [5.89, 2.1, 39.6], [2.17, 3.13, 38.88], [5.91, 8.44, 38.15], [3.67, 0.02, 37.45], [0.7, 2.06, 37.36], [2.94, 2.13, 36.67], [5.13, 3.16, 35.92], [2.9, 0.03, 35.26], [0.62, 0.03, 34.44], [3.67, 2.06, 34.42], [5.82, 2.09, 33.65], [2.2, 7.44, 33.24], [0.14, 8.32, 31.98], [1.15, 1.98, 31.7]], "relaxed_positions_A": [[2.2, 4.13, 7.08], [2.02, 0.18, 7.16], [3.01, 6.36, 7.75], [5.59, 2.02, 7.74], [0.25, 0.07, 8.14], [0.3, 4.19, 7.83], [0.53, 6.46, 8.2], [3.16, 2.16, 8.13], [4.3, 8.16, 8.98], [4.08, 4.81, 9.37], [0.99, 0.39, 10.02], [1.09, 3.92, 9.85], [5.82, 6.31, 10.7], [3.49, 2.25, 10.72], [2.94, 4.28, 11.0], [2.95, 0.02, 11.04], [2.32, 6.28, 11.3], [0.01, 2.21, 11.34], [4.69, 4.68, 12.19], [4.83, 7.99, 12.32], [1.86, 3.75, 12.77], [1.72, 0.44, 12.9], [3.05, 6.37, 13.77], [5.32, 2.02, 13.82], [0.0, 0.0, 14.08], [5.94, 4.24, 14.08], [0.62, 6.46, 14.33], [2.89, 2.11, 14.39], [4.22, 8.04, 15.25], [4.08, 4.73, 15.38], [1.11, 0.49, 15.83], [1.25, 3.8, 15.97], [5.86, 6.35, 16.83], [3.58, 2.22, 16.88], [2.97, 4.24, 17.14], [2.97, 0.0, 17.14], [2.35, 6.26, 17.39], [0.08, 2.13, 17.45], [4.69, 4.68, 18.31], [4.83, 7.99, 18.44], [1.86, 3.75, 18.89], [1.72, 0.44, 19.03], [3.05, 6.37, 19.89], [5.32, 2.02, 19.94], [0.0, 0.0, 20.2], [5.94, 4.24, 20.2], [0.62, 6.46, 20.45], [2.89, 2.11, 20.51], [4.22, 8.04, 21.37], [4.08, 4.73, 21.5], [1.11, 0.49, 21.95], [1.25, 3.8, 22.09], [5.86, 6.35, 22.95], [3.58, 2.22, 23.0], [2.97, 4.24, 23.26], [2.97, 0.0, 23.26], [2.35, 6.26, 23.51], [0.08, 2.13, 23.57], [4.69, 4.68, 24.43], [4.83, 7.99, 24.56], [1.86, 3.75, 25.01], [1.72, 0.44, 25.15], [3.01, 6.32, 26.26], [5.37, 2.01, 26.18], [0.02, 8.46, 26.29], [0.04, 4.24, 26.26], [0.51, 6.42, 26.47], [2.87, 2.09, 26.62], [4.27, 8.11, 27.6], [4.26, 4.52, 27.7], [1.24, 0.39, 27.97], [1.34, 3.86, 28.01], [5.9, 6.35, 28.95], [3.38, 2.08, 29.0], [3.02, 4.26, 29.42], [3.06, 8.43, 29.46], [2.54, 6.35, 28.87], [5.76, 2.15, 29.03], [5.17, 4.32, 30.47], [5.14, 8.34, 30.42], [3.7, 4.0, 43.3], [3.26, 6.11, 42.49], [5.1, 7.46, 41.64], [2.86, 4.09, 41.09], [0.69, 4.25, 40.39], [3.64, 6.21, 40.25], [5.88, 6.33, 39.58], [2.15, 7.36, 38.86], [5.89, 4.19, 38.14], [3.65, 4.25, 37.43], [0.68, 6.29, 37.34], [2.92, 6.36, 36.65], [5.12, 7.39, 35.9], [2.89, 4.25, 35.23], [0.63, 4.28, 34.47], [3.68, 6.28, 34.41], [5.85, 6.35, 33.66], [2.18, 3.19, 33.21], [0.15, 4.14, 32.02], [1.17, 6.22, 31.73], [3.7, 8.24, 43.3], [3.26, 1.87, 42.49], [5.1, 3.22, 41.64], [2.86, 8.33, 41.09], [0.69, 0.01, 40.39], [3.64, 1.97, 40.25], [5.88, 2.09, 39.58], [2.15, 3.12, 38.86], [5.89, 8.43, 38.14], [3.65, 0.01, 37.43], [0.68, 2.05, 37.34], [2.92, 2.12, 36.65], [5.11, 3.15, 35.9], [2.89, 0.02, 35.24], [0.62, 0.05, 34.46], [3.67, 2.04, 34.41], [5.84, 2.11, 33.64], [2.19, 7.44, 33.23], [0.15, 8.33, 32.0], [1.15, 1.97, 31.69]], "largest_force_eV_per_A": 0.013}, "run_times": ["structure search with the learned potential PET-MAD and D3 (120 atoms): 394 s on 16 vCPUs (Intel Xeon).", "r²SCAN+rVV10 potentials and edges of a bulk crystal in our DFT code (20 atoms): 9 s on 16 vCPUs (AMD EPYC).", "HSE06 band edges of a bulk crystal in our DFT code (20 atoms): 9 s on 60 vCPUs (AMD EPYC).", "r²SCAN+rVV10 relaxation of a slab in our DFT code, 5 runs (40 to 120 atoms): 77 to 478 s each on 16 vCPUs (AMD EPYC, Intel Xeon).", "r²SCAN+rVV10 single point of a slab in our DFT code, 5 runs (40 to 120 atoms): 32 to 387 s each on 16 vCPUs (AMD EPYC)."]}